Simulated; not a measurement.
{"formula": "TlVPS5", "space_group": "C2/m", "property": "magnetic ground state among collinear orders", "method": {"name": "r²SCAN", "program": "dft", "known_error": "On insulators without a U in our tests, it told rightly whether a magnet has a net moment or is an antiferromagnet in 124 of 135, missed measured ordered moments by 0.4 μB on average, and gave an order to 9 of 22 that really have none. Its competing phases and elements may have used any of our builds. Put on one zero, their energies agreed within 0.13 meV per atom in nine of ten, but about one magnetic run in fifty ended in another state."}, "notes": ["The moments are spins alone, and a site's is that within a sphere whose radius is about 0.4 of its atom's shortest bond.", "A label such as S1 counts that element's sites, in the structure's order.", "The values with spin–orbit coupling rest on a further run, with no atom moved and the spins started along c. All the others leave it out."], "caution": "Some of these results are doubtful; see the notes after them.", "values": {"magnetic_order": "ferromagnetic", "kind_of_order_is_decided_in_this_method": false, "net_moment_μB_per_formula_unit": 1.0, "magnetisation_T": 0.059, "site_moments_μB": {"V": 1.05, "S1": -0.12}, "with_spin_orbit": {"sizes_of_spin_moments_μB": {"V": 1.05}, "net_spin_moment_μB_per_formula_unit": 1.0}, "without_it_on_the_same_k_points": {"sizes_of_spin_moments_μB": {"V": 1.05}, "net_spin_moment_μB_per_formula_unit": 1.0}, "list_of_orders": [{"order": "parallel spins", "energy_meV_per_magnetic_atom": 0}, {"order": "spins opposed in none of the V–V pairs at 2.92 Å, none at 3.96 Å, half at 6.53 Å and none at 8.92 Å", "energy_meV_per_magnetic_atom": 0.4}, {"order": "spins opposed in none of the V–V pairs at 2.92 Å, none at 3.96 Å, all at 6.53 Å and all at 8.92 Å", "energy_meV_per_magnetic_atom": 0.5}, {"order": "spins opposed in none of the V–V pairs at 2.92 Å, none at 3.96 Å, all at 6.53 Å and none at 8.92 Å", "energy_meV_per_magnetic_atom": 0.8}, {"order": "spins opposed in all of the V–V pairs at 2.92 Å, none at 3.96 Å, none at 6.53 Å and half at 8.92 Å (0.5 μB on V)", "energy_meV_per_magnetic_atom": 94}]}, "structure": {"cell": {"a": 17.8, "b": 6.884, "c": 6.534, "beta": 100.65}, "sites": [["Tl", "4i", 0.2186, 0, 0.2217], ["V", "4g", 0, 0.2121, 0], ["P", "4i", 0.368, 0, 0.778], ["S", "4i", 0.065, 0, 0.842], ["S", "4i", 0.2545, 0, 0.7185], ["S", "4i", 0.4179, 0, 0.0906], ["S", "8j", 0.0833, 0.2602, 0.3316]], "relaxed_in": "r²SCAN", "starting_structure": "a guess, made by putting other elements into another crystal's structure, and relaxing or resizing it with learned potentials"}, "ground_state": {"method": "r²SCAN", "program": "dft", "energy_above_hull_meV_per_atom": 0}, "notes_on_the_results": {"notes": ["By their coarse meshes of k-points, the list's energies can be several meV off.", "The magnetic order is undecided, since the lowest states are too close to rank with confidence. One of them has opposed spins and no net moment, and the values are for another.", "This is the lowest state found from 14 collinear starts. The list's distances and energies, per V, are from rougher runs with fewer k-points, on the structure relaxed from parallel spins. With the full k-points, and relaxed only where that promised a gain, the best other state (spins opposed in none of the pairs at 2.92 Å, none at 3.96 Å, none at 6.53 Å and all at 8.92 Å) lies 0.1 meV per V higher. The list leaves out further states, from +7.2 up.", "Calculated moments can open a gap as narrow as this crystal's in one that is really a metal, as r²SCAN's do in TaSe₂, though a real gap may also be wider."]}}